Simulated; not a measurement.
{"formula": "Sc5Pt2Te2", "space_group": "Cmce", "property": "magnetic ground state among collinear orders", "method": {"name": "r²SCAN", "program": "dft", "known_error": "On metals with no moment on V to Ni or in an f shell in our tests, it told rightly whether a magnet has a net moment or is an antiferromagnet in 4 of 7, gave moments to 7 of 18 that have no magnetic order, and made weak magnets' moments several times too large. Its competing phases and elements may have used any of our builds. Put on one zero, their energies agreed within 0.13 meV per atom in nine of ten, but about one magnetic run in fifty ended in another state."}, "notes": ["The moments are spins alone, and a site's is that within a sphere whose radius is about 0.4 of its atom's shortest bond.", "A label such as Sc1 counts that element's sites, in the structure's order.", "The values with spin–orbit coupling rest on a further run, with no atom moved and the spins started along c. All the others leave it out."], "caution": "Some of these results are doubtful; see the notes after them.", "structure": {"cell": {"a": 14.539, "b": 7.457, "c": 7.465}, "sites": [["Sc", "4a", 0, 0, 0], ["Sc", "16g", 0.116, 0.1606, 0.3396], ["Pt", "8f", 0, 0.1365, 0.6352], ["Te", "8d", 0.2077, 0, 0]], "relaxed_in": "r²SCAN", "starting_structure": "a guess, made by putting other elements into another crystal's structure, and relaxing or resizing it with learned potentials"}, "values": {"magnetic_order": "antiferromagnetic", "kind_of_order_is_decided_in_this_method": false, "net_moment_μB_per_formula_unit": 0.0, "site_moments_μB": {"Sc1": [0.17, -0.17], "Sc2": [0.18, -0.18]}, "with_spin_orbit": {"sizes_of_spin_moments_μB": {"Sc": 0.13}}, "without_it_on_the_same_k_points": {"sizes_of_spin_moments_μB": {"Sc": 0.18}}, "list_of_orders": [{"order": "the ground state's order (spins opposed in all of the Sc2–Sc2 pairs at 4.12 Å, all of the Sc1–Sc2 pairs at 5.83 Å and all of the Sc2–Sc2 pairs at 5.90 Å)", "energy_meV_per_magnetic_atom": -1.7}, {"order": "parallel spins", "energy_meV_per_magnetic_atom": 0}, {"order": "no moments", "energy_meV_per_magnetic_atom": 9.9}]}, "ground_state": {"method": "r²SCAN", "program": "dft", "energy_above_hull_meV_per_atom": 0}, "notes_on_the_results": {"notes": ["By their coarse meshes of k-points, the list's energies can be several meV off.", "The magnetic order is undecided, since the lowest states are too close to rank with confidence. One of them has a net moment of 2.1 μB per formula unit, and the values are for another. Spins are parallel out to 3.96 Å, and opposed in all of the Sc2–Sc2 pairs at 4.12 Å and in all at 4.76 Å. The spins form (100) layers 1.7 to 3.9 Å apart, three up and three down. The pairs that Te bridges at over 140° are Sc–Te–Sc at 5.83 Å (147°) and 5.90 Å (146°), all opposed. DFT often gives a metal weak moments that the real one lacks, so this one's may not be real.", "This is the lowest state found from 13 collinear starts. The list's distances and energies, per Sc, are from rougher runs with fewer k-points, on the structure relaxed from parallel spins. With the full k-points, and relaxed only where that promised a gain, this state lies 2.1 meV per Sc below parallel spins. Relaxing this order promised next to no gain, so its structure is the one to which the parallel start relaxed."]}}